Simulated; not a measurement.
{"material": "P4₂/mnm NiF₂(110) on F-43m ZnS(110)", "family": "junctions of semiconductors and insulators", "design": {"substrate": "ZnS", "film": "NiF2", "fit": 1}, "method": "One abrupt interface between two stoichiometric slabs in vacuum, at 0 K, with the film strained to the substrate. Indices are on the axes of each space group's standard setting. Each crystal was relaxed beforehand in r²SCAN+rVV10 in VASP. The learned potential PET-MAD ranked its faces and endings, and with D3 chose the arrangement, and but for magnetic metals and some other magnets set the film's thinning and inner displacements and each slab's far face, which DFT holds as they are. r²SCAN+rVV10 in our DFT code (PAW, 480 eV, dipole correction) relaxed up to 6 Å on each side of the interface, and the same atoms of each slab alone, for up to three pairs of endings. The values are those of the pair with the highest work of separation less the cost of its two cuts, which is the potential's less what the bare slabs gain in DFT. Band edges are those of the unstrained bulk crystals in HSE06, plus any spin–orbit shift from r²SCAN in VASP, lined up by the atoms' potentials in each slab's middle, and followed to the interface along any field there.", "check_against_measurements": {"summary": "The valence offsets were compared with published measurements on 103 pairs, whatever face was measured, and the conduction offsets on 40, many of them derived from measured gaps. They were 0.91 and 0.93 eV off (root mean square). Half of the valence offsets were within 0.38 eV, but 19 missed by over 1 eV, and the worst by 3.9 eV. Sorted afterwards, those with a face that is said to be made neutral by a partly filled plane, or with a warning of a field, did no better than predicting no change, and those with a gap of over 6 eV were about 1.2 eV off. The work and the dipole are unchecked. About a fifth of the library was added after this comparison: most of its magnets, ordered alloys and semimetals, every crystal of over 24 atoms, and those with Pr, Nd or a noble gas.", "properties": {"valence offset": {"bar": "missed, with a mean error in a change of 0.92 eV, against a bar of 0.35 and 1.76 for predicting no change", "least_change_taken_as_resolved": "0.95 eV"}, "conduction offset": {"bar": "missed, with a mean error in a change of 0.70 eV, against a bar of 0.35 and 1.42 for predicting no change", "least_change_taken_as_resolved": "0.95 eV"}}}, "known_limit": "Our DFT code often warns that a k-mesh, which is shifted off Γ, lacks the crystal's symmetry. For 107 bulk crystals with that warning, the HSE06 gaps were within 0.1 eV of VASP's. Its effect on the slabs is untested.", "warnings": ["HSE06 can miss a magnet's gap by over 1 eV. It makes those of iron(III)'s and chromium(III)'s oxides too wide, and those of manganese(II)'s compounds too narrow.", "Nothing tests how far the two crystals would react in time, or whether this interface could be grown. Other faces, endings or oxygen contents can give very different values."], "substrate": {"formula": "ZnS", "space_group": "F-43m", "lattice_lengths_A": [5.37, 5.37, 5.37], "face": "(110)", "cells_in_the_ending": 1, "outer_planes_before_relaxing": "ZnS, ZnS at 1.9 Å", "on_the_relaxed_bare_face": "each element's outermost atom lies at a depth of 0.0 Å for S and 0.6 Å for Zn", "hse06_gap_eV": 3.4, "r2scan_rvv10_gap_without_spin_orbit_coupling_eV": 2.7, "spin_orbit_coupling_included": true, "bare_ionisation_energy_eV": 6.79, "bare_electron_affinity_eV": 3.39}, "film": {"formula": "NiF2", "space_group": "P4_2/mnm", "lattice_lengths_A": [4.618, 4.618, 3.058], "face": "(110)", "cells_in_the_ending": 1, "outer_planes_before_relaxing": "F, Ni₂F₂ at 1.3 Å, F at 2.6 Å", "on_the_relaxed_bare_face": "each element's outermost atom lies at a depth of 0.0 Å for F and 1.2 Å for Ni", "space_group_note": "The group is that without the spins. The cell was relaxed in a magnetic order of lower symmetry.", "note": "The lattice lengths are the unstrained crystal's, and the bare levels the strained film's.", "hse06_gap_eV": 5.99, "r2scan_rvv10_gap_without_spin_orbit_coupling_eV": 3.04, "spin_orbit_coupling_included": false, "bare_ionisation_energy_eV": 9.31, "bare_electron_affinity_eV": 3.32}, "fit": "3 cells of NiF₂(110) on 3 of ZnS(110), with [1-10] along [1-1-2], in 61.2 Å² and 168 atoms; the film is strained by +1.4% and +0.7% in the plane and −0.3% along its normal", "values": {"valence_offset_eV": -2.32, "conduction_offset_eV": 0.27, "work_of_separation_J_per_m2": 0.41, "shortest_distance_across_A": 2.1, "interface_dipole_eV": 0.2, "alignment": "straddling (type I), with the lower conduction edge in ZnS and the higher valence edge in ZnS"}, "standard_errors": {}, "definitions": {"valence_offset_eV": "The film's valence edge less the substrate's.", "conduction_offset_eV": "The film's conduction edge less the substrate's.", "work_of_separation_J_per_m2": "The energy to part the interface into two relaxed slabs, with the film still strained.", "shortest_distance_across_A": "The shortest distance between an atom of the substrate and one of the film.", "interface_dipole_eV": "How far joining raises the film's levels against the substrate's, from where a common vacuum level puts them."}, "search": ["the learned potential PET-MAD, with D3's dispersion, relaxed 32 placings, and has a work of separation of 0.33 J/m² for this one", "ZnS ends, before relaxing and in one cell of its face, in ZnS, ZnS at 1.9 Å", "NiF₂ ends, before relaxing and in one cell of its face, in F, Ni₂F₂ at 1.3 Å, F at 2.6 Å", "the potential has no spin, and was given Mg in place of Ni"], "other_endings": [], "bonding": "shortest distance across 2.10 Å (F–Zn, the film's atom first); contacts within 1.17 times their covalent radii and 0.7 Å of both atoms' shortest: Ni–S 1.6 per nm² at 2.60 Å", "magnetism": ["bulk NiF₂ is antiferromagnetic, with 1.7 µB on Ni, which came lowest from 7 collinear starts in VASP's r²SCAN before it was relaxed, by 14 meV for each magnetic atom; longer and non-collinear orders weren't tried, and the real crystal's may differ", "in our DFT code's spheres, which differ from VASP's, its magnetic atoms nearest the interface have 1.7 µB on Ni, against 1.7 µB on Ni at the bare face; inside the slab they have 1.7 µB on Ni", "NiF₂'s cells are counted as magnetic ones, and its slab's moments needn't cancel", "with spins started as in the bulk, the joined cell has 0.0 µB, and its parts 0.0"], "moments_of_the_structures_atoms_bohr_magnetons": [0.0, 0.0, 0.0, 0.0, 0.0, 0.0, 0.0, 0.0, 0.0, 0.0, 0.0, 0.0, 0.0, 0.0, 0.0, 0.0, 0.0, 0.0, -0.0, 0.04, 0.0, 0.0, 0.0, 0.0, 0.0, 0.0, 0.0, 0.0, 0.0, 0.0, 0.0, 0.0, 0.0, 0.0, 0.0, 0.0, 0.0, 0.0, -0.0, 0.01, -0.0, 0.0, 0.0, 0.0, 0.0, 0.0, 0.0, 0.0, 0.0, 0.0, 0.0, 0.0, 0.0, 0.0, 0.0, 0.0, 0.0, 0.0, 0.0, 0.01, -0.09, 1.67, -1.68, 0.04, 0.04, -0.01, -0.01, 1.7, -1.7, 0.03, 0.03, -0.04, -0.04, 1.7, -1.71, 0.04, 0.04, -0.03, -0.03, 1.7, -1.71, 0.03, 0.03, -0.04, -0.03, 1.69, -1.7, 0.03, 0.03, -0.01, -0.03, 1.67, -1.69, 0.03, 0.04, -0.09, -0.09, 1.67, -1.68, 0.04, 0.04, -0.01, -0.01, 1.7, -1.7, 0.03, 0.03, -0.04, -0.04, 1.7, -1.71, 0.04, 0.04, -0.03, -0.03, 1.7, -1.71, 0.03, 0.03, -0.04, -0.04, 1.71, -1.7, 0.03, 0.03, -0.04, -0.03, 1.67, -1.71, 0.04, 0.03, -0.07, -0.09, 1.67, -1.68, 0.04, 0.04, -0.01, -0.01, 1.7, -1.7, 0.03, 0.03, -0.04, -0.04, 1.7, -1.71, 0.04, 0.04, -0.03, -0.03, 1.7, -1.71, 0.03, 0.03, -0.04, -0.03, 1.7, -1.7, 0.03, 0.03, -0.01, -0.03, 1.67, -1.7, 0.04, 0.04, -0.07], "structure": {"cell_A": [[3.798, 5.37, 0.0], [-7.595, 5.37, 0.0], [0.0, 0.0, 51.2]], "symbols": "Zn S Zn S Zn S Zn S Zn S Zn S Zn S Zn S Zn S Zn S Zn S Zn S Zn S Zn S Zn S Zn S Zn S Zn S Zn S Zn S Zn S Zn S Zn S Zn S Zn S Zn S Zn S Zn S Zn S Zn S F Ni Ni F F F F Ni Ni F F F F Ni Ni F F F F Ni Ni F F F F Ni Ni F F F F Ni Ni F F F F Ni Ni F F F F Ni Ni F F F F Ni Ni F F F F Ni Ni F F F F Ni Ni F F F F Ni Ni F F F F Ni Ni F F F F Ni Ni F F F F Ni Ni F F F F Ni Ni F F F F Ni Ni F F F F Ni Ni F F F", "substrate_atoms": 60, "positions_from_the_learned_potential_A": [[-1.9, 8.44, 7.26], [-3.8, 4.12, 6.7], [-3.8, 5.37, 8.64], [-1.9, 6.71, 8.74], [-1.9, 8.07, 10.64], [-3.8, 9.42, 10.6], [-3.8, 5.37, 12.51], [-1.9, 6.71, 12.51], [-1.9, 8.06, 14.41], [-3.8, 4.03, 14.41], [-3.8, 5.37, 16.31], [-1.9, 6.71, 16.31], [-1.9, 8.06, 18.21], [-3.8, 9.4, 18.21], [-3.79, 5.35, 20.14], [-1.92, 6.75, 20.17], [-1.92, 8.05, 22.16], [-3.71, 9.51, 22.04], [-3.85, 5.54, 23.78], [-1.91, 6.72, 24.12], [1.9, 3.07, 7.26], [-3.8, 9.49, 6.7], [-3.8, 10.74, 8.64], [-5.7, 6.71, 8.74], [1.9, 2.7, 10.64], [0.0, 4.05, 10.6], [-3.8, 10.74, 12.51], [-5.7, 6.71, 12.51], [1.9, 2.69, 14.41], [-3.8, 9.4, 14.41], [0.0, 0.0, 16.31], [-5.7, 6.71, 16.31], [-5.7, 8.06, 18.21], [0.0, 4.03, 18.21], [-7.56, 5.4, 20.09], [-5.66, 6.73, 20.08], [-5.59, 8.16, 21.92], [-0.07, 3.9, 21.88], [0.12, 0.48, 23.64], [-5.56, 7.04, 23.86], [-1.9, 3.07, 7.26], [-0.0, 4.12, 6.7], [0.0, 5.37, 8.64], [-1.9, 1.34, 8.74], [-1.9, 2.7, 10.64], [-3.8, 4.05, 10.6], [-0.0, 5.37, 12.51], [1.9, 6.71, 12.51], [-1.9, 2.69, 14.41], [-0.0, 4.03, 14.41], [-0.0, 5.37, 16.31], [1.9, 6.71, 16.31], [-1.9, 2.69, 18.21], [-3.8, 4.03, 18.21], [-0.04, 5.38, 20.07], [1.88, 6.69, 20.09], [-1.98, 2.57, 22.07], [-3.8, 4.01, 22.06], [-0.12, 5.56, 23.37], [1.78, 6.56, 23.9], [0.32, 5.33, 44.5], [-1.58, 2.65, 43.13], [-0.95, 6.23, 43.38], [-3.56, 2.54, 43.33], [-2.14, 4.55, 43.34], [0.32, 5.33, 41.98], [-1.58, 2.65, 41.23], [0.32, 5.33, 40.02], [-2.85, 3.54, 39.94], [-1.7, 5.17, 39.98], [-0.2, 7.29, 39.99], [-1.58, 2.65, 38.71], [0.32, 5.33, 38.01], [-1.58, 2.65, 36.73], [-0.95, 6.23, 36.73], [0.21, 7.86, 36.73], [-2.1, 4.6, 36.73], [0.32, 5.33, 35.45], [-1.58, 2.65, 34.76], [0.32, 5.33, 33.48], [-2.85, 3.54, 33.48], [-1.69, 5.17, 33.48], [-0.2, 7.29, 33.48], [-1.58, 2.65, 32.19], [0.32, 5.33, 31.5], [-1.59, 2.64, 30.23], [-0.96, 6.23, 30.25], [0.19, 7.85, 30.22], [-2.11, 4.6, 30.22], [0.3, 5.31, 29.0], [-1.61, 2.63, 28.28], [0.28, 5.28, 27.1], [-2.83, 3.56, 26.9], [-1.69, 5.24, 27.04], [-0.15, 7.24, 26.87], [-1.32, 3.03, 25.85], [-2.21, 7.12, 44.5], [-4.11, 4.44, 43.13], [-3.48, 8.02, 43.38], [-6.09, 4.33, 43.33], [-4.67, 6.34, 43.34], [-2.22, 7.12, 41.98], [-4.11, 4.44, 41.23], [-2.21, 7.12, 40.02], [-5.38, 5.33, 39.94], [-4.23, 6.96, 39.98], [-2.73, 9.08, 39.99], [-4.11, 4.44, 38.71], [-2.21, 7.12, 38.01], [-4.11, 4.44, 36.73], [-3.48, 8.02, 36.73], [-2.33, 9.65, 36.73], [-4.63, 6.39, 36.73], [-2.21, 7.12, 35.45], [-4.11, 4.44, 34.76], [-2.21, 7.12, 33.48], [-5.38, 5.33, 33.48], [-4.22, 6.96, 33.48], [-2.73, 9.08, 33.48], [-4.11, 4.44, 32.19], [-2.21, 7.12, 31.5], [-4.12, 4.43, 30.2], [-3.47, 8.01, 30.25], [-2.33, 9.65, 30.21], [-4.62, 6.39, 30.2], [-2.21, 7.14, 28.93], [-4.13, 4.42, 28.2], [-2.18, 7.12, 26.94], [-5.41, 5.33, 26.92], [-4.24, 6.99, 26.89], [-2.72, 8.99, 26.93], [-4.09, 4.53, 25.62], [-4.74, 8.91, 44.5], [-6.65, 6.23, 43.13], [1.58, 4.44, 43.38], [-1.03, 0.75, 43.33], [0.4, 2.76, 43.34], [-4.75, 8.91, 41.98], [-6.64, 6.23, 41.23], [-4.75, 8.91, 40.02], [-0.32, 1.75, 39.94], [0.83, 3.38, 39.98], [2.33, 5.5, 39.99], [-6.64, 6.23, 38.71], [-4.74, 8.91, 38.01], [-6.64, 6.23, 36.73], [1.58, 4.44, 36.73], [2.74, 6.07, 36.73], [0.43, 2.81, 36.73], [-4.75, 8.91, 35.45], [-6.64, 6.23, 34.76], [-4.75, 8.92, 33.48], [-0.31, 1.75, 33.48], [0.84, 3.38, 33.48], [2.33, 5.5, 33.48], [-6.64, 6.23, 32.19], [-4.74, 8.91, 31.5], [-6.64, 6.23, 30.22], [1.59, 4.44, 30.27], [2.74, 6.06, 30.22], [0.43, 2.81, 30.22], [-4.73, 8.92, 28.99], [-6.63, 6.25, 28.25], [-4.71, 8.93, 27.08], [-0.36, 1.77, 26.94], [0.95, 3.37, 26.94], [2.23, 5.48, 27.01], [-7.0, 5.81, 25.83]], "relaxed_positions_A": [[-1.9, 8.44, 7.26], [-3.8, 4.12, 6.7], [-3.8, 5.37, 8.64], [-1.9, 6.71, 8.74], [-1.9, 8.07, 10.64], [-3.8, 9.42, 10.6], [-3.8, 5.37, 12.51], [-1.9, 6.71, 12.51], [-1.9, 8.06, 14.41], [-3.8, 4.03, 14.41], [-3.8, 5.37, 16.31], [-1.9, 6.71, 16.31], [-1.9, 8.06, 18.21], [-3.8, 9.4, 18.21], [-3.78, 5.35, 20.14], [-1.91, 6.75, 20.21], [-1.92, 8.07, 22.2], [-3.7, 9.52, 22.06], [-3.86, 5.56, 23.8], [-1.91, 6.73, 24.22], [1.9, 3.07, 7.26], [-3.8, 9.49, 6.7], [-3.8, 10.74, 8.64], [-5.7, 6.71, 8.74], [1.9, 2.7, 10.64], [0.0, 4.05, 10.6], [-3.8, 10.74, 12.51], [-5.7, 6.71, 12.51], [1.9, 2.69, 14.41], [-3.8, 9.4, 14.41], [0.0, 0.0, 16.31], [-5.7, 6.71, 16.31], [-5.7, 8.06, 18.21], [0.0, 4.03, 18.21], [-7.56, 5.4, 20.1], [-5.66, 6.74, 20.09], [-5.6, 8.18, 21.93], [-0.09, 3.91, 21.91], [0.14, 0.48, 23.68], [-5.55, 7.07, 23.89], [-1.9, 3.07, 7.26], [-0.0, 4.12, 6.7], [0.0, 5.37, 8.64], [-1.9, 1.34, 8.74], [-1.9, 2.7, 10.64], [-3.8, 4.05, 10.6], [0.0, 5.37, 12.51], [1.9, 6.71, 12.51], [-1.9, 2.69, 14.41], [0.0, 4.03, 14.41], [0.0, 5.37, 16.31], [1.9, 6.71, 16.31], [-1.9, 2.69, 18.21], [-3.8, 4.03, 18.21], [-0.04, 5.37, 20.09], [1.88, 6.68, 20.1], [-1.99, 2.55, 22.09], [-3.8, 4.03, 22.09], [-0.13, 5.52, 23.46], [1.78, 6.54, 23.92], [0.32, 5.33, 44.48], [-1.58, 2.64, 43.11], [-0.95, 6.22, 43.35], [-3.56, 2.53, 43.31], [-2.14, 4.54, 43.31], [0.31, 5.32, 41.96], [-1.58, 2.64, 41.2], [0.31, 5.33, 39.99], [-2.85, 3.54, 39.92], [-1.7, 5.16, 39.96], [-0.2, 7.28, 39.96], [-1.58, 2.64, 38.68], [0.32, 5.33, 37.99], [-1.58, 2.64, 36.71], [-0.95, 6.22, 36.71], [0.2, 7.85, 36.71], [-2.1, 4.59, 36.71], [0.31, 5.33, 35.42], [-1.58, 2.64, 34.73], [0.31, 5.33, 33.45], [-2.85, 3.54, 33.45], [-1.7, 5.17, 33.45], [-0.21, 7.28, 33.45], [-1.58, 2.64, 32.17], [0.32, 5.33, 31.47], [-1.59, 2.64, 30.21], [-0.97, 6.23, 30.19], [0.19, 7.85, 30.2], [-2.12, 4.6, 30.2], [0.3, 5.31, 28.95], [-1.59, 2.67, 28.26], [0.31, 5.31, 27.01], [-2.81, 3.58, 26.91], [-1.66, 5.22, 27.01], [-0.14, 7.26, 26.88], [-1.34, 3.01, 25.81], [-2.22, 7.12, 44.48], [-4.12, 4.43, 43.11], [-3.48, 8.01, 43.35], [-6.09, 4.32, 43.31], [-4.67, 6.33, 43.31], [-2.22, 7.11, 41.96], [-4.11, 4.43, 41.2], [-2.22, 7.12, 39.99], [-5.38, 5.33, 39.92], [-4.23, 6.95, 39.96], [-2.73, 9.07, 39.96], [-4.12, 4.43, 38.68], [-2.22, 7.12, 37.99], [-4.12, 4.43, 36.71], [-3.48, 8.01, 36.71], [-2.33, 9.64, 36.71], [-4.64, 6.38, 36.71], [-2.22, 7.12, 35.42], [-4.12, 4.43, 34.73], [-2.22, 7.12, 33.45], [-5.38, 5.33, 33.45], [-4.23, 6.96, 33.45], [-2.74, 9.07, 33.45], [-4.12, 4.43, 32.17], [-2.22, 7.12, 31.47], [-4.12, 4.43, 30.18], [-3.46, 8.0, 30.19], [-2.33, 9.64, 30.19], [-4.63, 6.38, 30.19], [-2.21, 7.14, 28.86], [-4.13, 4.43, 28.19], [-2.17, 7.1, 26.78], [-5.43, 5.3, 26.91], [-4.24, 6.97, 26.87], [-2.74, 8.99, 26.88], [-4.1, 4.5, 25.6], [-4.75, 8.91, 44.48], [-6.65, 6.22, 43.11], [1.58, 4.43, 43.35], [-1.03, 0.74, 43.31], [0.39, 2.75, 43.31], [-4.75, 8.9, 41.96], [-6.65, 6.22, 41.2], [-4.75, 8.91, 39.99], [-0.32, 1.75, 39.92], [0.83, 3.37, 39.96], [2.33, 5.49, 39.96], [-6.65, 6.22, 38.68], [-4.75, 8.91, 37.99], [-6.65, 6.22, 36.71], [1.58, 4.43, 36.71], [2.73, 6.06, 36.71], [0.43, 2.8, 36.71], [-4.75, 8.91, 35.42], [-6.65, 6.22, 34.73], [-4.75, 8.91, 33.45], [-0.32, 1.75, 33.45], [0.84, 3.38, 33.45], [2.33, 5.49, 33.45], [-6.65, 6.22, 32.17], [-4.75, 8.91, 31.47], [-6.65, 6.22, 30.2], [1.58, 4.43, 30.22], [2.73, 6.06, 30.21], [0.43, 2.8, 30.2], [-4.73, 8.91, 28.93], [-6.65, 6.22, 28.23], [-4.73, 8.89, 26.99], [-0.36, 1.76, 26.95], [0.91, 3.37, 26.95], [2.26, 5.46, 27.02], [-7.0, 5.81, 25.8]], "largest_force_eV_per_A": 0.072}, "run_times": ["structure search with the learned potential PET-MAD and D3 (168 atoms): 327 s on 16 vCPUs (Intel Xeon).", "r²SCAN+rVV10 potentials and edges of a bulk crystal in our DFT code, 2 runs (2 to 6 atoms): 4 to 6 s each on 16 vCPUs (AMD EPYC).", "HSE06 band edges of a bulk crystal in our DFT code, 2 runs (2 to 6 atoms): 9 to 16 s each on 16 vCPUs (Intel Xeon).", "r²SCAN+rVV10 relaxation of a slab in our DFT code, 3 runs (60 to 168 atoms): 86 to 1,733 s each on 16 vCPUs (AMD EPYC, Intel Xeon).", "r²SCAN+rVV10 single point of a slab in our DFT code, 3 runs (60 to 168 atoms): 21 to 1,097 s each on 16 vCPUs (AMD EPYC, Intel Xeon)."]}